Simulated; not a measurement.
{"title": "Diffusion of H through Ti, as an interstitial", "series": ["H in elemental metals, between the sites", "Light impurities in Ti, between the sites"], "method": "Plane-wave PAW DFT in VASP 6.6.1, in a neutral periodic cell of the ideal crystal, of fixed size, with no spin–orbit coupling. The supercells have no spin, though PBEsol tested the guest's main structures for a moment. The learned potentials PET-OMat-S 1.0 and PET-MAD-S 1.6 proposed structures and shaped the optimiser's steps, and give none of the values. r²SCAN relaxed them with quicker settings: a coarse 2×2×2 k-mesh, a smearing of 0.2 eV, a cutoff of 400 eV, and softer PAW datasets, some with fewer semicore shells. Those also gave the guest's force constants, by central differences with the host held still. Its final energies are single points at 500 eV, with the recommended or harder datasets, on a 5×5×4 mesh in the coarse mesh's density (Harris's energy), extrapolated from a smearing of 0.1 eV to none. For those each structure was given any symmetry that it had within 0.1 Å, and stretched to those datasets' lattice, which was relaxed at 800 eV. r²SCAN+rVV10, PBEsol and RPBE gave single points at those structures on the coarse mesh, stretched to each one's own lattice (for r²SCAN+rVV10 only to first order, by the pressure), and take r²SCAN's correction for the mesh and its force constants. Each relaxed its own gases and elements.", "search": "Between them the potentials found 6 forms and tried 74 paths. r²SCAN's runs on those that could matter numbered 9 for single points, 3 for relaxations and 1 for searches for saddles. Each new saddle that converged was followed down to its ends. Twenty random cases were searched again, harder and from another seed but with the same potentials. They gave no path that was over 0.02 eV (1%) lower. The guest may push out a host atom that stays near, but the crystal has no other defect. In a real film, grain boundaries are often much faster than the lattice.", "definitions": "A migration barrier is the highest saddle of the lowest path found on which the guest can travel without end in those directions, over its lowest form. Directions are on the conventional cell's three axes. The diffusivity is a lone interstitial's, from harmonic transition-state theory for each hop found, summed over the crystal's network of them. It counts only the guest's own vibrations, and leaves out the host's, tunnelling, recrossing, expansion, melting and changes of phase. The theory fails where a barrier is under a few kT, and an error of 0.1 eV is 0.75 decades at 400 °C. The activation energy and D₀ are those of the tangent to ln D against 1/kT. The permeability is the interstitials' steady flux times a film's thickness, with 1 bar of each named gas on one side and no guest on the other. It assumes a dilute solution, surfaces in equilibrium with the gases, and that no compound of the guest forms, so under a reactive gas it's only a coefficient, to be scaled down to the guest's real activity. A relaxation volume is the defect's swelling of the crystal at a fixed shape: the rise in the cell's pressure times its volume, over the bulk modulus for an even scaling of the perfect crystal. A free crystal's can differ much where the crystal is anisotropic or its atoms shift under pressure, and a small one even in sign. The strain energy is roughly what the even swelling would release, and hasn't been taken off.", "known_errors": "The main method was set against measurements of hydrogen in metals: 7 activation energies were off by 22% on average (0.05 eV, at worst 0.19, and 5 too high), and their changes between hosts by 44%, with the right sign in 11 of the 12 large ones; 6 diffusivities were off by 0.3 decades on average (at worst 0.6, and 4 too high). That missed our marks for the activation energies. Any other quantity here is unchecked. In tests, a still finer mesh moved barriers by up to 0.04 eV (3%) in eight cases, harder datasets at 600 eV by up to 0.01 eV (1%) in six, and a self-consistent density by as much in five. The fine mesh's own correction can be 0.2 eV (about 10%), so the path that the coarse one chose may not be quite the lowest. The cell's size wasn't tested. Relaxation volumes come from the coarse mesh, and were up to 12% off for five interstitials, and probably about 20% for copper's vacancy, though one doubtful test gave 50%. A hop that seemed to lie well under the highest had only one single point, which can miss its top.", "host": {"name": "Ti", "structure": "hexagonal close-packed", "space_group": "P6_3/mmc (194)", "r²SCAN lattice constants, Å": [2.939, 2.939, 4.644], "r²SCAN bulk modulus, under a uniform stretch with no relaxation, GPa": 117, "supercell": "96 sites, about 12 Å or more from their images"}, "traps": "In r²SCAN, a vacancy binds this guest by 0.28 eV. Such traps lower the effective diffusivity, but not the steady permeation by interstitials.", "values": {"migration barrier in all three dimensions, eV": {"static": {"r²SCAN": 0.55, "r²SCAN+rVV10": 0.57, "PBEsol": 0.55, "RPBE": 0.47}, "with zero-point energies": {"r²SCAN": 0.57, "r²SCAN+rVV10": 0.59, "PBEsol": 0.57, "RPBE": 0.49}}, "agreement": "r²SCAN, r²SCAN+rVV10, PBEsol and RPBE put the lowest static barrier from 0.47 to 0.57 eV, a spread of 18% of r²SCAN's value.", "diffusivity in the fastest direction": {"direction, in r²SCAN at 400 °C": "All lie within 0.2 decades.", "log₁₀ D, with D in m²/s": {"100 °C": {"r²SCAN": -14.0, "r²SCAN+rVV10": -14.2, "PBEsol": -13.9, "RPBE": -12.9}, "400 °C": {"r²SCAN": -10.4, "r²SCAN+rVV10": -10.5, "PBEsol": -10.4, "RPBE": -9.8}, "800 °C": {"r²SCAN": -8.8, "r²SCAN+rVV10": -8.9, "PBEsol": -8.8, "RPBE": -8.5}}, "activation energy at 400 °C, eV": {"r²SCAN": 0.58, "r²SCAN+rVV10": 0.6, "PBEsol": 0.58, "RPBE": 0.49}, "log₁₀ D₀ at 400 °C, with D₀ in m²/s": {"r²SCAN": -6.1, "r²SCAN+rVV10": -6.1, "PBEsol": -6.0, "RPBE": -6.1}}, "diffusivity in the slowest direction": {"direction, in r²SCAN at 400 °C": "All lie within 0.2 decades.", "log₁₀ D, with D in m²/s": {"100 °C": {"r²SCAN": -14.0, "r²SCAN+rVV10": -14.2, "PBEsol": -13.9, "RPBE": -12.9}, "400 °C": {"r²SCAN": -10.5, "r²SCAN+rVV10": -10.6, "PBEsol": -10.4, "RPBE": -9.9}, "800 °C": {"r²SCAN": -8.9, "r²SCAN+rVV10": -8.9, "PBEsol": -8.8, "RPBE": -8.5}}, "activation energy at 400 °C, eV": {"r²SCAN": 0.58, "r²SCAN+rVV10": 0.6, "PBEsol": 0.58, "RPBE": 0.49}, "log₁₀ D₀ at 400 °C, with D₀ in m²/s": {"r²SCAN": -6.1, "r²SCAN+rVV10": -6.1, "PBEsol": -6.1, "RPBE": -6.2}}, "r²SCAN's diffusivity of deuterium over that of H": {"100 °C": 1.06, "400 °C": 0.83, "800 °C": 0.75}, "log₁₀ of the permeability in the fastest direction, in atoms m⁻¹ s⁻¹": {"under H₂": {"100 °C": {"r²SCAN": 18.6, "r²SCAN+rVV10": 18.8, "PBEsol": 19.4, "RPBE": 16.5}, "400 °C": {"r²SCAN": 18.9, "r²SCAN+rVV10": 19.1, "PBEsol": 19.4, "RPBE": 17.8}, "800 °C": {"r²SCAN": 19.1, "r²SCAN+rVV10": 19.2, "PBEsol": 19.4, "RPBE": 18.4}}}}, "the lowest form, in r²SCAN": {"form": "The guest lies 2.05 Å from the nearest site, which is one of Ti.", "guest's nearest atoms' distances, Å": {"Ti": [2.09, 2.09, 2.09, 2.09, 2.09, 2.09]}, "guest's Bader charge, e": -0.75, "guest's Bader volume, Å³": 5.7, "quanta of the guest's vibrations, meV": [114, 114, 125], "relaxation volume, Å³": 2.1, "strain energy of the fixed cell, eV": 0.0, "atoms around the guest (x y z from it, Å)": "Ti 0.00 1.74 -1.16; Ti -1.50 -0.87 -1.16; Ti 1.50 -0.87 -1.16; Ti -1.50 0.87 1.16; Ti 1.50 0.87 1.16; Ti 0.00 -1.74 1.16; Ti -2.95 1.70 -1.17; Ti 2.95 1.70 -1.17"}, "the highest saddle for travel in all three dimensions, in r²SCAN": {"on a hop in which": "the guest moves 1.83 Å", "form": "The guest lies 1.62 Å from the nearest site, which is one of Ti.", "guest's nearest atoms' distances, Å": {"Ti": [1.77, 1.79, 1.79]}, "guest's Bader charge, e": -0.87, "guest's Bader volume, Å³": 6.3, "quanta of the guest's vibrations across the path, meV": [195, 204], "relaxation volume, Å³": 4.6, "strain energy of the fixed cell, eV": 0.0, "atoms around the guest (x y z from it, Å)": "Ti -0.72 0.42 1.56; Ti 0.87 1.26 -0.93; Ti -0.65 -1.38 -0.93; Ti -2.10 1.21 -0.91; Ti 2.32 0.37 1.45; Ti 0.84 -2.20 1.45; Ti 2.36 -1.36 -0.91; Ti -0.63 0.36 -3.22; Ti 0.84 2.92 1.44; Ti -2.11 -2.19 1.44"}, "path": {"about": "These hops can be repeated without end, with any steps between forms that differ by under 0.35 Å, which are taken to have no barrier and aren't listed. Energies here are r²SCAN's with the quicker settings, which can be 0.1 eV or more off, over form A, which is the lowest. A form with no energy wasn't fully relaxed in DFT, and its shape may be a learned potential's.", "forms": {"A": {"energy, eV": 0.0, "form": "The guest lies 2.05 Å from the nearest site, which is one of Ti.", "guest's nearest atoms' distances, Å": {"Ti": [2.09, 2.09, 2.09, 2.09, 2.09, 2.09]}}, "B": {"energy, eV": 0.09, "form": "The guest lies 1.76 Å from the nearest site, which is one of Ti.", "guest's nearest atoms' distances, Å": {"Ti": [1.84, 1.84, 1.84, 1.91]}}}, "hops": [{"from": "A", "to": "B", "in which": "the guest moves 1.83 Å", "top, eV": 0.55}, {"from": "B", "to": "A", "in which": "the guest moves 1.83 Å", "top, eV": 0.55}]}, "run_times": ["a perfect crystal, relaxed in r²SCAN in VASP, 3 runs (2 atoms): 49 to 251 s each on 32 vCPUs (AMD EPYC, Intel Xeon).", "a perfect crystal, relaxed in PBEsol in VASP, 2 runs (2 atoms): 106 to 151 s each on 32 vCPUs (AMD EPYC).", "a perfect crystal, relaxed in RPBE in VASP, 2 runs (2 atoms): 98 to 138 s each on 32 vCPUs (AMD EPYC, Intel Xeon).", "a perfect crystal, relaxed in r²SCAN+rVV10 in VASP, 2 runs (2 atoms): 206 to 262 s each on 32 vCPUs (AMD EPYC).", "a reference gas, relaxed in r²SCAN in VASP, with its vibrations (2 atoms): 197 s on 16 vCPUs (AMD EPYC).", "a reference gas, relaxed in PBEsol in VASP, with its vibrations (2 atoms): 195 s on 16 vCPUs (AMD EPYC).", "a reference gas, relaxed in RPBE in VASP, with its vibrations (2 atoms): 90 s on 16 vCPUs (AMD EPYC).", "a reference gas, relaxed in r²SCAN+rVV10 in VASP, with its vibrations (2 atoms): 550 s on 16 vCPUs (AMD EPYC).", "single points in r²SCAN and r²SCAN+rVV10 in VASP, with Bader charges by critic2, and r²SCAN's levels on the fine mesh, 4 runs (96 to 97 atoms): 4,270 to 11,807 s each on 32 vCPUs (AMD EPYC).", "a PBEsol single point in VASP, on the coarse mesh, 4 runs (96 to 97 atoms): 811 to 1,067 s each on 16 vCPUs (AMD EPYC, Intel Xeon).", "a RPBE single point in VASP, on the coarse mesh, 4 runs (96 to 97 atoms): 988 to 1,413 s each on 16 vCPUs (AMD EPYC, Intel Xeon).", "a search for forms and paths with the learned potential PET-OMat-S 1.0, which only proposes structures (97 atoms): 333 s on 8 vCPUs (AMD EPYC).", "a search for forms and paths with the learned potential PET-MAD-S 1.6, which only proposes structures (97 atoms): 626 s on 8 vCPUs (AMD EPYC).", "the choice of the next runs, with any further paths from the learned potential PET-OMat-S 1.0, 3 runs: 2 s each on 4 vCPUs (AMD EPYC).", "a r²SCAN single point in VASP, to screen a proposed structure, 9 runs (97 atoms): 631 to 1,453 s each on 16 vCPUs (AMD EPYC, Intel Xeon).", "a r²SCAN relaxation in VASP, with the guest's force constants, 3 runs (97 atoms): 2,327 to 4,670 s each on 32 vCPUs (AMD EPYC, Intel Xeon).", "a r²SCAN search for a saddle in VASP, with the guest's force constants and a descent to its ends (97 atoms): 7,413 s on 32 vCPUs (AMD EPYC).", "PBEsol single points in VASP, with and without spin, 2 runs (97 atoms): 1,681 to 3,550 s each on 16 vCPUs (Intel Xeon)."]}